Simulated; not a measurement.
{"material": "Fd-3m YPt₂(100) on I4₁/a BaWO₄(001)", "family": "metals on semiconductors and insulators", "design": {"substrate": "BaWO4", "film": "YPt2", "fit": 1}, "method": "One abrupt interface between two stoichiometric slabs in vacuum, at 0 K, with the film strained to the substrate. Indices are on the axes of each space group's standard setting. Each crystal was relaxed beforehand in r²SCAN+rVV10 in VASP. The learned potential PET-MAD ranked its faces and endings, and with D3 chose the arrangement, and but for magnetic metals and some other magnets set the film's thinning and inner displacements and each slab's far face, which DFT holds as they are. r²SCAN+rVV10 in our DFT code (PAW, 480 eV, dipole correction) relaxed up to 6 Å on each side of the interface, and the same atoms of each slab alone, for up to three pairs of endings. The values are those of the pair with the highest work of separation less the cost of its two cuts, which is the potential's less what the bare slabs gain in DFT. Band edges are those of the unstrained bulk crystals in HSE06, plus any spin–orbit shift from r²SCAN in VASP, lined up by the atoms' potentials in each slab's middle, and followed to the interface along any field there.", "check_against_measurements": {"summary": "The barriers were compared with published measurements on 249 pairs, whatever face was measured and with a pair's two barriers related by its measured gap, and were 0.45 eV off for electrons and 0.53 for holes (root mean square), with the largest misses on wide gaps. Their differences between two substrates under one metal beat predicting none, though for electrons only narrowly without the gaps of over 5 eV, but those between two metals on one substrate didn't: they were 0.44 eV off against 0.38, though 70% of those measured at 0.2 eV or more had the right sign. The works were compared with those of 62 pairs, mostly from liquid drops on ceramics or glass and then raised by 28% (the median by which the solid metals' calculated surface energies exceed their liquids' measured surface tensions), and were 0.76 J/m² too high on average, most of all on nitrides, SiC and diamond, and their differences were worse than predicting none (1.04 against 0.54 J/m²). The dipole is unchecked. Where two metals' barriers were calculated to differ by 0.65 eV or more, the measured difference was typically a third of that, so a ranking of metals is the calculation's, and may not hold in real contacts. The 25 electron barriers that were calculated at 0.6 eV or less, with 1.5 eV or more for holes, were 0.5 eV too low on average. About a fifth of the library was added after this comparison: most of its magnets, ordered alloys and semimetals, every crystal of over 24 atoms, and those with Pr, Nd or a noble gas. Eleven electron barriers with those metals, seven of them Cr's, were then 0.77 eV off, or 0.43 without Cr on BN, which was 2.2 eV too low. Three more were stopped unfinished.", "properties": {"electron barrier": {"bar": "missed, with an error in a change of substrate of 0.63 eV, against a bar of 0.40 and 1.31 for predicting no change", "least_change_taken_as_resolved": "0.65 eV"}, "hole barrier": {"bar": "missed, with an error in a change of substrate of 0.80 eV, against a bar of 0.40 and 1.71 for predicting no change", "least_change_taken_as_resolved": "0.8 eV"}}, "failed": {"a barrier's change between two metals on one substrate": "an error of 0.44 eV, against a bar of 0.40 and 0.38 for predicting no change", "work of separation": "an error in a change of 1.04 J/m², against a bar of 0.45 and 0.54 for predicting no change"}}, "known_limit": "Against measurements of liquid metals on crystals with a gap, this method's works of separation did worse than predicting no change. They are those of ideal, clean faces, and can be many times the measured ones, above all on diamond, SiC and nitrides. Our DFT code often warns that a k-mesh, which is shifted off Γ, lacks the crystal's symmetry. For 107 bulk crystals with that warning, the HSE06 gaps were within 0.1 eV of VASP's. Its effect on the slabs is untested.", "warnings": ["Nothing tests how far the two crystals would react in time, or whether this interface could be grown. Other faces, endings or oxygen contents can give very different values."], "substrate": {"formula": "BaWO4", "space_group": "I4_1/a", "lattice_lengths_A": [5.609, 5.609, 12.56], "face": "(001)", "cells_in_the_ending": 1, "outer_planes_before_relaxing": "O₂, BaW at 1.0 Å, O₂ at 2.0 Å", "on_the_relaxed_bare_face": "each element's outermost atom lies at a depth of 0.0 Å for O, 0.9 Å for Ba and 1.0 Å for W", "hse06_gap_eV": 6.22, "r2scan_rvv10_gap_without_spin_orbit_coupling_eV": 5.19, "spin_orbit_coupling_included": true, "bare_ionisation_energy_eV": 8.03, "bare_electron_affinity_eV": 1.81}, "film": {"formula": "YPt2", "space_group": "Fd-3m", "lattice_lengths_A": [7.633, 7.633, 7.633], "face": "(100)", "cells_in_the_ending": 1, "outer_planes_before_relaxing": "Pt, Y at 1.0 Å, Pt₂ at 1.9 Å, Y at 2.9 Å (the cut goes through a plane of Pt₂, and leaves it partly filled, with Pt)", "on_the_relaxed_bare_face": "each element's outermost atom lies at a depth of 0.0 Å for Pt and 0.5 Å for Y", "note": "The lattice lengths are the unstrained crystal's, and the bare levels the strained film's.", "bare_work_function_eV": 3.96}, "fit": "1 cell of YPt₂(100) on 1 of BaWO₄(001), with [01-1] along [100], in 31.5 Å² and 57 atoms; the film is strained by +3.9% and +3.9% in the plane and −3.9% along its normal", "values": {"electron_barrier_eV": 1.66, "hole_barrier_eV": 4.55, "work_of_separation_J_per_m2": 1.4, "shortest_distance_across_A": 2.21, "interface_dipole_eV": 0.49}, "standard_errors": {"work_of_separation_J_per_m2": 0.04, "electron_barrier_eV": 0.21, "hole_barrier_eV": 0.21, "interface_dipole_eV": 0.25, "shortest_distance_across_A": 0.01}, "definitions": {"electron_barrier_eV": "The substrate's conduction edge less the Fermi level.", "hole_barrier_eV": "The Fermi level less the substrate's valence edge.", "work_of_separation_J_per_m2": "The energy to part the interface into two relaxed slabs, with the film still strained.", "shortest_distance_across_A": "The shortest distance between an atom of the substrate and one of the film.", "interface_dipole_eV": "How far joining raises the film's levels against the substrate's, from where a common vacuum level puts them.", "standard_errors": "Rough allowances for tied endings, a field in a slab, charge in r²SCAN's bands or a semimetal's gap on the k-mesh. They aren't statistical, and leave out the method's own error."}, "search": ["the learned potential PET-MAD, with D3's dispersion, relaxed 48 placings of 3 pairs of endings, and has a work of separation of 1.46 J/m² for this one", "BaWO₄ ends, before relaxing and in one cell of its face, in O₂, BaW at 1.0 Å, O₂ at 2.0 Å", "YPt₂ ends, before relaxing and in one cell of its face, in Pt, Y at 1.0 Å, Pt₂ at 1.9 Å, Y at 2.9 Å (the cut goes through a plane of Pt₂, and leaves it partly filled, with Pt)"], "other_endings": ["in the same DFT with YPt₂ ending in Y, Pt₂ at 1.0 Å, Y at 1.9 Å, Pt₂ at 2.9 Å, which ranks 0.14 J/m² behind: electron barrier 1.25 eV, hole barrier 4.97 eV, dipole −0.01 eV and work of separation 1.31 J/m², with a bare work function of 3.05 eV for YPt₂ and Y–O nearest across (its joined cell's furthest atom, of Pt, moved 0.40 Å)", "in the same DFT with YPt₂ ending in Pt₂, Y at 1.0 Å, Pt₂ at 1.9 Å, Y at 2.9 Å, which ranks 0.29 J/m² behind: electron barrier 1.05 eV, hole barrier 5.17 eV, dipole +1.57 eV and work of separation 1.20 J/m², with a bare work function of 4.43 eV for YPt₂ and Y–O nearest across (its joined cell's furthest atom, of Y, moved 0.56 Å)", "another pair of endings ties with the first, in this ranking or in the potential's alone, so its values could have come first"], "bonding": "shortest distance across 2.21 Å (Y–O, the film's atom first); contacts within 1.17 times their covalent radii and 0.7 Å of both atoms' shortest: Y–O 6.4 per nm² at 2.21–2.28 Å, Pt–O 3.2 per nm² at 2.25 Å, Pt–W 3.2 per nm² at 2.65 Å, Pt–Ba 6.4 per nm² at 4.07–4.09 Å", "structure": {"cell_A": [[5.609, 0.0, 0.0], [0.0, 5.609, 0.0], [0.0, 0.0, 44.8]], "symbols": "O O Ba W O O O O Ba W O O O O Ba W O O O O Ba W O O O O Ba W O O O O Ba W O O Pt Y Pt Pt Y Pt Pt Y Pt Pt Y Pt Pt Y Pt Pt Y Pt Pt Y Pt", "substrate_atoms": 36, "positions_from_the_learned_potential_A": [[1.21, 3.6, 7.01], [4.38, 2.01, 7.01], [2.81, 5.61, 7.93], [5.61, 2.8, 8.01], [4.8, 4.11, 8.96], [0.81, 1.49, 8.95], [3.53, 1.51, 10.08], [2.08, 4.1, 10.08], [0.0, 0.0, 11.07], [2.81, 2.8, 11.07], [1.51, 2.09, 12.07], [4.1, 3.52, 12.07], [4.1, 0.72, 13.21], [1.51, 4.89, 13.21], [0.0, 2.8, 14.21], [2.8, 0.0, 14.21], [2.09, 1.3, 15.21], [3.52, 4.31, 15.21], [0.72, 4.31, 16.35], [4.89, 1.3, 16.35], [2.8, 2.8, 17.35], [0.0, 0.0, 17.35], [4.31, 4.89, 18.35], [1.3, 0.72, 18.35], [1.3, 3.52, 19.49], [4.31, 2.09, 19.49], [2.81, 0.0, 20.47], [0.01, 2.79, 20.46], [4.9, 4.07, 21.48], [0.67, 1.45, 21.45], [3.32, 1.33, 23.14], [2.15, 3.98, 22.64], [5.6, 5.57, 23.58], [2.61, 2.81, 23.87], [0.99, 2.18, 24.45], [4.23, 3.5, 24.63], [3.7, 3.33, 37.79], [2.78, 0.52, 37.31], [0.07, 4.66, 36.5], [0.07, 1.99, 36.5], [2.53, 3.33, 35.46], [1.39, 0.52, 34.67], [4.22, 0.52, 34.7], [5.42, 3.32, 33.77], [2.8, 1.92, 32.85], [2.8, 4.73, 32.85], [5.61, 0.52, 31.93], [4.2, 3.32, 31.01], [1.4, 3.32, 31.01], [2.8, 0.36, 30.1], [5.54, 4.73, 29.18], [0.08, 1.9, 29.2], [2.84, 3.08, 28.36], [1.47, 0.44, 27.41], [4.17, 0.66, 27.36], [0.08, 3.02, 26.31], [2.78, 4.41, 25.99]], "relaxed_positions_A": [[1.21, 3.6, 7.01], [4.38, 2.01, 7.01], [2.81, 5.61, 7.93], [5.61, 2.8, 8.01], [4.8, 4.11, 8.96], [0.81, 1.49, 8.95], [3.53, 1.51, 10.08], [2.08, 4.1, 10.08], [0.0, 0.0, 11.07], [2.81, 2.8, 11.07], [1.51, 2.09, 12.07], [4.1, 3.52, 12.07], [4.1, 0.72, 13.21], [1.51, 4.89, 13.21], [0.0, 2.8, 14.21], [2.8, 0.0, 14.21], [2.09, 1.3, 15.21], [3.52, 4.31, 15.21], [0.72, 4.31, 16.35], [4.89, 1.3, 16.35], [2.8, 2.8, 17.35], [0.0, 0.0, 17.35], [4.31, 4.89, 18.35], [1.3, 0.72, 18.35], [1.3, 3.52, 19.49], [4.31, 2.09, 19.49], [2.81, 0.01, 20.54], [0.0, 2.8, 20.47], [4.9, 4.08, 21.47], [0.65, 1.46, 21.45], [3.32, 1.31, 23.07], [2.12, 3.98, 22.62], [5.59, 5.57, 23.6], [2.62, 2.79, 23.83], [1.03, 2.13, 24.45], [4.27, 3.44, 24.55], [3.67, 3.26, 37.78], [2.76, 0.45, 37.3], [0.05, 4.59, 36.49], [0.04, 1.92, 36.48], [2.51, 3.26, 35.44], [1.37, 0.45, 34.66], [4.2, 0.45, 34.68], [5.4, 3.26, 33.75], [2.78, 1.85, 32.83], [2.78, 4.66, 32.83], [5.58, 0.45, 31.91], [4.18, 3.26, 31.0], [1.38, 3.26, 31.0], [2.79, 0.3, 30.09], [5.51, 4.78, 29.23], [0.07, 1.95, 29.1], [2.84, 3.01, 28.33], [1.43, 0.37, 27.41], [4.15, 0.57, 27.36], [0.08, 2.96, 26.27], [2.77, 4.36, 25.96]], "largest_force_eV_per_A": 0.064}, "run_times": ["structure search with the learned potential PET-MAD and D3 (57 atoms): 156 s on 16 vCPUs (AMD EPYC).", "r²SCAN+rVV10 potentials and edges of a bulk crystal in our DFT code (12 atoms): 6 s on 16 vCPUs (AMD EPYC).", "HSE06 band edges of a bulk crystal in our DFT code (12 atoms): 25 s on 16 vCPUs (Intel Xeon).", "r²SCAN+rVV10 relaxation of a slab in our DFT code, 7 runs (21 to 57 atoms): 25 to 319 s each on 16 vCPUs (AMD EPYC).", "r²SCAN+rVV10 single point of a slab in our DFT code, 7 runs (21 to 57 atoms): 19 to 102 s each on 16 vCPUs (AMD EPYC, Intel Xeon)."]}